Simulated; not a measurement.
{"series": "Pairs of Y on a site of Zr with a defect on a site of Zr in zircon-type ZrSiO4, at the charge 0", "what_changes": "the partner", "about": "These values are gathered from the members' own records, and the series may have further members that aren't given here. A pair of members is compared in the methods that have both. The methods disagree on it if two put it in opposite orders, each by more than any stated margin, and it's otherwise too close to tell if one is within that margin. Signs are counted likewise. A percentage is null where the mean size is within the margin. Agreement between methods doesn't show that they're right.", "quantities": [{"quantity": "the relaxation volume, in Å³", "methods_and_checks": ["Plane-wave PAW DFT, from supercells' stresses, with each method on its own lattice. Against measurements, and as a share of their mean size, HSE06 missed the volumes of 12 dopants in Si, Ge, GaAs and diamond by 20% on average, the pressure shifts of 16 levels in Si, Ge, GaAs and InP by 19%, and the traceless dipoles of 6 defects in Si and diamond by 26%, with every clear sign right. Most of those levels' shifts are largely the band's own. No other host was checked, and so no oxide or nitride."], "members": [{"member": "La on a site of Zr", "HSE06": 26.5, "DD-r²SCAN": 26.8, "HSEsol": 25.0}, {"member": "Y on a site of Zr", "HSE06": 18.0, "DD-r²SCAN": 17.9, "HSEsol": 16.9}], "agreement": {"margin": 0.7, "all methods": {"on_each_member's_sign": {"agree": 2, "disagree": 0}, "on_each_pair's_order": {"agree": 1, "disagree": 0}}, "DD-r²SCAN against HSE06": {"on_each_member's_sign": {"agree": 2, "disagree": 0}, "on_each_pair's_order": {"agree": 1, "disagree": 0}, "mean_difference": 0.1, "mean_absolute_difference_as_percent_of_the_mean_size": 0.9, "mean_absolute_difference_in_changes_between_members_as_percent_of_their_mean_size": 4.7}, "HSEsol against HSE06": {"on_each_member's_sign": {"agree": 2, "disagree": 0}, "on_each_pair's_order": {"agree": 1, "disagree": 0}, "mean_difference": -1.3, "mean_absolute_difference_as_percent_of_the_mean_size": 5.8, "mean_absolute_difference_in_changes_between_members_as_percent_of_their_mean_size": 4.7}}}]}